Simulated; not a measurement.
{"film": "NiSi2", "about": "The clean faces of a conductor for atomic layer deposition.", "method": "Plane-wave PAW DFT, with no Hubbard U or spin–orbit coupling. rev-vdW-DF2 made the structures, and the other functionals are single points on those. Each energy had a search for lower electronic states, and is extrapolated to no smearing. optB88-vdW is close kin to rev-vdW-DF2, so their agreement shows little, and RPBE has no dispersion, which leaves layered and molecular crystals strained or unbound. Each slab is at least 12 Å thick, with the same ending on both sides and its middle held, and was shaken and relaxed in the face's smallest cell, so no larger reconstruction was searched. optB88-vdW and RPBE have spin on a slab only where rev-vdW-DF2 found a moment. Only up to nine faces with the smallest cells were tried, and none whose two sides can't be alike. Surface energies are at the middle of the range of chemical potentials, whose limits are where the film lies beside its neighbours among the solids that were calculated, by each functional's static energies. The indices are those of a cell with sides of 5.437, 5.437 and 5.437 Å.", "lab_check": "These surface energies and work functions haven't been checked against measurements.", "crystal_in_rev-vdW-DF2": {"space_group": "Fm-3m (225)", "cell_of_the_indices": {"a_Å": 5.437, "b_Å": 5.437, "c_Å": 5.437, "alpha": 90.0, "beta": 90.0, "gamma": 90.0}}, "Si-poor_and_rich_neighbours": {"rev-vdW-DF2": ["NiSi", "Si"], "r²SCAN+rVV10": ["NiSi", "Si"], "optB88-vdW": ["NiSi", "Si"], "RPBE": ["NiSi", "Si"]}, "doubt": "In rev-vdW-DF2, optB88-vdW this crystal lies above a mixture of its neighbours, so its two limits cross.", "faces": [{"face": "(111), ending 1", "outer_planes_as_cut_with_their_depths_in_Å": "Si 0.0; Ni 0.8; Si 1.6; Si 3.1", "cell_in_Å²": 12.8, "surface_energy_in_J/m²": {"rev-vdW-DF2": 1.21, "r²SCAN+rVV10": 1.38, "optB88-vdW": 1.1, "RPBE": 0.88}, "work_function_in_eV": {"rev-vdW-DF2": 4.76, "r²SCAN+rVV10": 4.73, "optB88-vdW": 4.78, "RPBE": 4.51}, "largest_move_in_rev-vdW-DF2_in_Å": 0.09}, {"face": "(110)", "outer_planes_as_cut_with_their_depths_in_Å": "NiSi2 0.0; NiSi2 1.9; NiSi2 3.8; NiSi2 5.8", "cell_in_Å²": 20.9, "surface_energy_in_J/m²": {"rev-vdW-DF2": 1.28, "r²SCAN+rVV10": 1.5, "optB88-vdW": 1.15, "RPBE": 0.93}, "work_function_in_eV": {"rev-vdW-DF2": 4.81, "r²SCAN+rVV10": 4.72, "optB88-vdW": 4.82, "RPBE": 4.52}, "largest_move_in_rev-vdW-DF2_in_Å": 0.12}, {"face": "(331), ending 1", "outer_planes_as_cut_with_their_depths_in_Å": "Si 0.0; Ni 0.3; Si 0.6; Si 1.2", "cell_in_Å²": 32.2, "surface_energy_in_J/m²": {"rev-vdW-DF2": 1.32, "r²SCAN+rVV10": 1.52, "optB88-vdW": 1.19, "RPBE": 0.97}, "work_function_in_eV": {"rev-vdW-DF2": 4.89, "r²SCAN+rVV10": 4.87, "optB88-vdW": 4.91, "RPBE": 4.64}, "largest_move_in_rev-vdW-DF2_in_Å": 0.17}, {"face": "(210), ending 2", "outer_planes_as_cut_with_their_depths_in_Å": "Si2 0.0; Ni 0.6; Si2 1.2; Ni 1.8", "cell_in_Å²": 33.1, "surface_energy_in_J/m²": {"rev-vdW-DF2": 1.36, "r²SCAN+rVV10": 1.63, "optB88-vdW": 1.24, "RPBE": 1.04}, "rev-vdW-DF2_at_the_Si-poor_and_rich_limits": [1.36, 1.36], "work_function_in_eV": {"rev-vdW-DF2": 4.92, "r²SCAN+rVV10": 4.89, "optB88-vdW": 4.94, "RPBE": 4.68}, "largest_move_in_rev-vdW-DF2_in_Å": 0.23}, {"face": "(311), ending 1", "outer_planes_as_cut_with_their_depths_in_Å": "Si 0.0; Ni 0.4; Si 0.8; Si 1.6", "cell_in_Å²": 24.5, "surface_energy_in_J/m²": {"rev-vdW-DF2": 1.41, "r²SCAN+rVV10": 1.66, "optB88-vdW": 1.27, "RPBE": 1.07}, "work_function_in_eV": {"rev-vdW-DF2": 5.04, "r²SCAN+rVV10": 5.02, "optB88-vdW": 5.05, "RPBE": 4.77}, "largest_move_in_rev-vdW-DF2_in_Å": 0.26}, {"face": "(221), ending 2", "outer_planes_as_cut_with_their_depths_in_Å": "Si2 0.0; Ni 0.5; Si2 0.9; Ni 1.4", "cell_in_Å²": 44.3, "surface_energy_in_J/m²": {"rev-vdW-DF2": 1.41, "r²SCAN+rVV10": 1.67, "optB88-vdW": 1.28, "RPBE": 1.08}, "rev-vdW-DF2_at_the_Si-poor_and_rich_limits": [1.4, 1.41], "work_function_in_eV": {"rev-vdW-DF2": 5.01, "r²SCAN+rVV10": 5.03, "optB88-vdW": 5.03, "RPBE": 4.78}, "largest_move_in_rev-vdW-DF2_in_Å": 0.4}, {"face": "(211)", "outer_planes_as_cut_with_their_depths_in_Å": "NiSi2 0.0; NiSi2 1.1; NiSi2 2.2; NiSi2 3.3", "cell_in_Å²": 36.2, "surface_energy_in_J/m²": {"rev-vdW-DF2": 1.43, "r²SCAN+rVV10": 1.66, "optB88-vdW": 1.29, "RPBE": 1.09}, "work_function_in_eV": {"rev-vdW-DF2": 4.99, "r²SCAN+rVV10": 4.97, "optB88-vdW": 5.01, "RPBE": 4.73}, "largest_move_in_rev-vdW-DF2_in_Å": 0.28}, {"face": "(331), ending 3", "outer_planes_as_cut_with_their_depths_in_Å": "Si 0.0; Si 0.6; Ni 0.9; Si 1.2", "cell_in_Å²": 32.2, "surface_energy_in_J/m²": {"rev-vdW-DF2": 1.44, "r²SCAN+rVV10": 1.72, "optB88-vdW": 1.3, "RPBE": 1.11}, "rev-vdW-DF2_at_the_Si-poor_and_rich_limits": [1.43, 1.44], "work_function_in_eV": {"rev-vdW-DF2": 5.03, "r²SCAN+rVV10": 5.06, "optB88-vdW": 5.04, "RPBE": 4.8}, "largest_move_in_rev-vdW-DF2_in_Å": 0.37}, {"face": "(221), ending 1", "outer_planes_as_cut_with_their_depths_in_Å": "Ni 0.0; Si2 0.5; Ni 0.9; Si2 1.4", "cell_in_Å²": 44.3, "surface_energy_in_J/m²": {"rev-vdW-DF2": 1.49, "r²SCAN+rVV10": 1.72, "optB88-vdW": 1.32, "RPBE": 1.11}, "rev-vdW-DF2_at_the_Si-poor_and_rich_limits": [1.49, 1.48], "work_function_in_eV": {"rev-vdW-DF2": 4.86, "r²SCAN+rVV10": 4.81, "optB88-vdW": 4.88, "RPBE": 4.57}, "largest_move_in_rev-vdW-DF2_in_Å": 0.27}, {"face": "(310)", "outer_planes_as_cut_with_their_depths_in_Å": "NiSi2 0.0; NiSi2 0.9; NiSi2 1.7; NiSi2 2.6", "cell_in_Å²": 46.7, "surface_energy_in_J/m²": {"rev-vdW-DF2": 1.49, "r²SCAN+rVV10": 1.72, "optB88-vdW": 1.34, "RPBE": 1.15}, "work_function_in_eV": {"rev-vdW-DF2": 4.92, "r²SCAN+rVV10": 4.87, "optB88-vdW": 4.94, "RPBE": 4.64}, "largest_move_in_rev-vdW-DF2_in_Å": 0.51}, {"face": "(111), ending 3", "outer_planes_as_cut_with_their_depths_in_Å": "Si 0.0; Si 1.6; Ni 2.4; Si 3.1", "cell_in_Å²": 12.8, "surface_energy_in_J/m²": {"rev-vdW-DF2": 1.51, "r²SCAN+rVV10": 1.91, "optB88-vdW": 1.38, "RPBE": 1.23}, "rev-vdW-DF2_at_the_Si-poor_and_rich_limits": [1.5, 1.51], "work_function_in_eV": {"rev-vdW-DF2": 5.2, "r²SCAN+rVV10": 5.28, "optB88-vdW": 5.22, "RPBE": 5.01}, "largest_move_in_rev-vdW-DF2_in_Å": 0.35}, {"face": "(311), ending 3", "outer_planes_as_cut_with_their_depths_in_Å": "Si 0.0; Si 0.8; Ni 1.2; Si 1.6", "cell_in_Å²": 24.5, "surface_energy_in_J/m²": {"rev-vdW-DF2": 1.54, "r²SCAN+rVV10": 1.83, "optB88-vdW": 1.45, "RPBE": 1.24}, "rev-vdW-DF2_at_the_Si-poor_and_rich_limits": [1.54, 1.55], "work_function_in_eV": {"rev-vdW-DF2": 4.88, "r²SCAN+rVV10": 4.87, "optB88-vdW": 4.9, "RPBE": 4.66}, "largest_move_in_rev-vdW-DF2_in_Å": 0.16}, {"face": "(331), ending 2", "outer_planes_as_cut_with_their_depths_in_Å": "Ni 0.0; Si 0.3; Si 0.9; Ni 1.2", "cell_in_Å²": 32.2, "surface_energy_in_J/m²": {"rev-vdW-DF2": 1.56, "r²SCAN+rVV10": 1.8, "optB88-vdW": 1.37, "RPBE": 1.17}, "rev-vdW-DF2_at_the_Si-poor_and_rich_limits": [1.56, 1.56], "work_function_in_eV": {"rev-vdW-DF2": 4.84, "r²SCAN+rVV10": 4.78, "optB88-vdW": 4.86, "RPBE": 4.54}, "largest_move_in_rev-vdW-DF2_in_Å": 0.27}, {"face": "(100), ending 2", "outer_planes_as_cut_with_their_depths_in_Å": "Si2 0.0; Ni 1.4; Si2 2.7; Ni 4.1", "cell_in_Å²": 14.8, "surface_energy_in_J/m²": {"rev-vdW-DF2": 1.57, "r²SCAN+rVV10": 1.88, "optB88-vdW": 1.51, "RPBE": 1.32}, "rev-vdW-DF2_at_the_Si-poor_and_rich_limits": [1.57, 1.58], "work_function_in_eV": {"rev-vdW-DF2": 4.94, "r²SCAN+rVV10": 4.93, "optB88-vdW": 4.95, "RPBE": 4.7}, "largest_move_in_rev-vdW-DF2_in_Å": 0.15}, {"face": "(210), ending 1", "outer_planes_as_cut_with_their_depths_in_Å": "Ni 0.0; Si2 0.6; Ni 1.2; Si2 1.8", "cell_in_Å²": 33.1, "surface_energy_in_J/m²": {"rev-vdW-DF2": 1.58, "r²SCAN+rVV10": 1.79, "optB88-vdW": 1.41, "RPBE": 1.19}, "rev-vdW-DF2_at_the_Si-poor_and_rich_limits": [1.58, 1.57], "work_function_in_eV": {"rev-vdW-DF2": 4.67, "r²SCAN+rVV10": 4.56, "optB88-vdW": 4.69, "RPBE": 4.34}, "largest_move_in_rev-vdW-DF2_in_Å": 0.43}, {"face": "(311), ending 2", "outer_planes_as_cut_with_their_depths_in_Å": "Ni 0.0; Si 0.4; Si 1.2; Ni 1.6", "cell_in_Å²": 24.5, "surface_energy_in_J/m²": {"rev-vdW-DF2": 1.79, "r²SCAN+rVV10": 2.01, "optB88-vdW": 1.62, "RPBE": 1.4}, "rev-vdW-DF2_at_the_Si-poor_and_rich_limits": [1.79, 1.78], "work_function_in_eV": {"rev-vdW-DF2": 4.61, "r²SCAN+rVV10": 4.49, "optB88-vdW": 4.64, "RPBE": 4.26}, "largest_move_in_rev-vdW-DF2_in_Å": 0.3}, {"face": "(100), ending 1", "outer_planes_as_cut_with_their_depths_in_Å": "Ni 0.0; Si2 1.4; Ni 2.7; Si2 4.1", "cell_in_Å²": 14.8, "surface_energy_in_J/m²": {"rev-vdW-DF2": 1.87, "r²SCAN+rVV10": 2.09, "optB88-vdW": 1.68, "RPBE": 1.44}, "rev-vdW-DF2_at_the_Si-poor_and_rich_limits": [1.88, 1.87], "work_function_in_eV": {"rev-vdW-DF2": 4.49, "r²SCAN+rVV10": 4.29, "optB88-vdW": 4.51, "RPBE": 4.04}, "largest_move_in_rev-vdW-DF2_in_Å": 0.22}, {"face": "(111), ending 2", "outer_planes_as_cut_with_their_depths_in_Å": "Ni 0.0; Si 0.8; Si 2.4; Ni 3.1", "cell_in_Å²": 12.8, "surface_energy_in_J/m²": {"rev-vdW-DF2": 2.04, "r²SCAN+rVV10": 2.34, "optB88-vdW": 1.79, "RPBE": 1.6}, "rev-vdW-DF2_at_the_Si-poor_and_rich_limits": [2.05, 2.03], "work_function_in_eV": {"rev-vdW-DF2": 4.43, "r²SCAN+rVV10": 4.25, "optB88-vdW": 4.46, "RPBE": 4.03}, "largest_move_in_rev-vdW-DF2_in_Å": 0.18}], "lowest": {"rev-vdW-DF2": "(111), ending 1", "r²SCAN+rVV10": "(111), ending 1", "optB88-vdW": "(111), ending 1", "RPBE": "(111), ending 1"}, "lowest_slab_in_rev-vdW-DF2": {"cell": {"a_Å": 3.845, "b_Å": 3.845, "c_Å": 28.0, "alpha": 90.0, "beta": 90.0, "gamma": 120.0}, "fractional_positions": "Si 0.0006 0.0003 0.2174; Ni 0.3340 0.6670 0.2436; Si 0.6673 0.3336 0.2691; Si 0.3332 0.6668 0.3262; Ni 0.6665 0.3334 0.3540; Si 0.9998 0.0001 0.3826; Si 0.6667 0.3333 0.4385; Ni 0.0000 0.0000 0.4666; Si 0.3333 0.6667 0.4946; Si 0.9999 0.0000 0.5505; Ni 0.3332 0.6667 0.5791; Si 0.6665 0.3334 0.6069; Si 0.3329 0.6661 0.6640; Ni 0.6662 0.3328 0.6895; Si 0.9996 0.9995 0.7157"}, "run_times": ["rev-vdW-DF2 relaxation of a slab, 18 runs (13 to 45 atoms): 16 to 62 s each on 16 vCPUs (AMD EPYC).", "rev-vdW-DF2 single point, with a search for lower electronic states, 18 runs (13 to 45 atoms): 33 to 144 s each on 16 vCPUs (AMD EPYC).", "r²SCAN+rVV10 single point, with a search for lower electronic states, 18 runs (13 to 45 atoms): 49 to 276 s each on 16 vCPUs (AMD EPYC).", "optB88-vdW single point, with a search for lower electronic states, 18 runs (13 to 45 atoms): 9 to 27 s each on 16 vCPUs (AMD EPYC).", "RPBE single point, with a search for lower electronic states, 18 runs (13 to 45 atoms): 8 to 21 s each on 16 vCPUs (AMD EPYC)."]}